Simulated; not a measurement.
{"series": "Paramagnetic pairs with La on a site of Zr in zircon, ZrSiO₄, at the charge +1", "what_changes": "its partner (a small v is a vacancy)", "about": "These values are gathered from the members' own records, and the series may have further members that aren't given here. A pair of members is compared in the methods that have both. The methods disagree on it if two put it in opposite orders, each by more than any stated margin, and it's otherwise too close to tell if one is within that margin. Signs are counted likewise. A percentage is null where the mean size is within the margin. Agreement between methods doesn't show that they're right.", "quantities": [{"quantity": "the principal hyperfine coupling of ¹⁷O, for the shell and along the axis where it's largest in HSE06, in MHz", "methods_and_checks": ["These are calculated by DFT in VASP, in HSE06, a dielectric-dependent PBE0, r²SCAN and PBEsol, all at HSE06's static structure, with no spin–orbit coupling. Even in the hybrids, a small isotropic part can be off by tens of per cent or more for that reason, as each record's tests on radicals show. Each cell has one k-point. For the same spin density a coupling goes as 1/S. Against measured couplings, HSE06's median error in size was 7% for nuclei other than transition-metal guests' own, which passed our check, and 39% for those, which missed it: d³ and d⁵ ions were too small, and the d⁷ and d⁸ ions of Co, Ni and Cu too large."], "members": [{"member": "F_O, S = 1/2", "note": "a small coupling of Zr is rough", "HSE06": -238.0, "DD-PBE0": -240.0, "r²SCAN": -239.0, "PBEsol": -166.0}, {"member": "H_i, S = 1/2", "note": "a small coupling of Zr is rough; never the lowest charge", "HSE06": -221.0, "DD-PBE0": -224.0, "r²SCAN": -192.0, "PBEsol": -123.0}, {"member": "N_O, S = 1/2", "note": "a small coupling of Zr is rough; perhaps not the lowest state", "HSE06": -71.4, "DD-PBE0": -71.4, "r²SCAN": -78.8, "PBEsol": -62.3}, {"member": "P_Si, S = 1/2", "note": "a small coupling of Zr is rough", "HSE06": -238.0, "DD-PBE0": -240.0, "r²SCAN": -238.0, "PBEsol": -165.0}, {"member": "Y_Zr, S = 3/2", "note": "a small coupling of Zr is rough", "HSE06": -81.4, "DD-PBE0": -82.1, "r²SCAN": -81.4, "PBEsol": -55.7}], "agreement": {"margin": 1.0, "all methods": {"on_each_member's_sign": {"agree": 5, "disagree": 0}, "on_each_pair's_order": {"agree": 8, "disagree": 1, "too_close_to_tell": 1}}, "DD-PBE0 against HSE06": {"on_each_member's_sign": {"agree": 5, "disagree": 0}, "on_each_pair's_order": {"agree": 9, "disagree": 0, "too_close_to_tell": 1}, "mean_difference": -1.54, "mean_absolute_difference_as_percent_of_the_mean_size": 0.9, "mean_absolute_difference_in_changes_between_members_as_percent_of_their_mean_size": 1.5}, "r²SCAN against HSE06": {"on_each_member's_sign": {"agree": 5, "disagree": 0}, "on_each_pair's_order": {"agree": 9, "disagree": 0, "too_close_to_tell": 1}, "mean_difference": 4.12, "mean_absolute_difference_as_percent_of_the_mean_size": 4.4, "mean_absolute_difference_in_changes_between_members_as_percent_of_their_mean_size": 15.1}, "PBEsol against HSE06": {"on_each_member's_sign": {"agree": 5, "disagree": 0}, "on_each_pair's_order": {"agree": 8, "disagree": 1, "too_close_to_tell": 1}, "mean_difference": 55.6, "mean_absolute_difference_as_percent_of_the_mean_size": 32.7, "mean_absolute_difference_in_changes_between_members_as_percent_of_their_mean_size": 46.0}}}, {"quantity": "the principal hyperfine coupling of ²⁹Si, for the shell and along the axis where it's largest in HSE06, in MHz", "methods_and_checks": ["These are calculated by DFT in VASP, in HSE06, a dielectric-dependent PBE0, r²SCAN and PBEsol, all at HSE06's static structure, with no spin–orbit coupling. Even in the hybrids, a small isotropic part can be off by tens of per cent or more for that reason, as each record's tests on radicals show. Each cell has one k-point. For the same spin density a coupling goes as 1/S. Against measured couplings, HSE06's median error in size was 7% for nuclei other than transition-metal guests' own, which passed our check, and 39% for those, which missed it: d³ and d⁵ ions were too small, and the d⁷ and d⁸ ions of Co, Ni and Cu too large."], "members": [{"member": "F_O, S = 1/2", "note": "a small coupling of Zr is rough", "HSE06": 25.7, "DD-PBE0": 25.9, "r²SCAN": 24.6, "PBEsol": 19.0}, {"member": "H_i, S = 1/2", "note": "a small coupling of Zr is rough; never the lowest charge", "HSE06": 19.9, "DD-PBE0": 20.0, "r²SCAN": 18.4, "PBEsol": 13.0}, {"member": "N_O, S = 1/2", "note": "a small coupling of Zr is rough; perhaps not the lowest state", "HSE06": 10.3, "DD-PBE0": 10.4, "r²SCAN": 7.79, "PBEsol": 1.85}, {"member": "P_Si, S = 1/2", "note": "a small coupling of Zr is rough", "HSE06": 26.1, "DD-PBE0": 26.2, "r²SCAN": 24.9, "PBEsol": 19.1}, {"member": "Y_Zr, S = 3/2", "note": "a small coupling of Zr is rough", "HSE06": 9.06, "DD-PBE0": 9.12, "r²SCAN": 8.66, "PBEsol": 6.8}], "agreement": {"margin": 1.0, "all methods": {"on_each_member's_sign": {"agree": 5, "disagree": 0}, "on_each_pair's_order": {"agree": 8, "disagree": 1, "too_close_to_tell": 1}}, "DD-PBE0 against HSE06": {"on_each_member's_sign": {"agree": 5, "disagree": 0}, "on_each_pair's_order": {"agree": 9, "disagree": 0, "too_close_to_tell": 1}, "mean_difference": 0.112, "mean_absolute_difference_as_percent_of_the_mean_size": 0.6, "mean_absolute_difference_in_changes_between_members_as_percent_of_their_mean_size": 0.6}, "r²SCAN against HSE06": {"on_each_member's_sign": {"agree": 5, "disagree": 0}, "on_each_pair's_order": {"agree": 8, "disagree": 0, "too_close_to_tell": 2}, "mean_difference": -1.34, "mean_absolute_difference_as_percent_of_the_mean_size": 7.4, "mean_absolute_difference_in_changes_between_members_as_percent_of_their_mean_size": 9.3}, "PBEsol against HSE06": {"on_each_member's_sign": {"agree": 5, "disagree": 0}, "on_each_pair's_order": {"agree": 8, "disagree": 1, "too_close_to_tell": 1}, "mean_difference": -6.26, "mean_absolute_difference_as_percent_of_the_mean_size": 34.4, "mean_absolute_difference_in_changes_between_members_as_percent_of_their_mean_size": 25.6}}}, {"quantity": "the principal hyperfine coupling of ⁹¹Zr, for the shell and along the axis where it's largest in HSE06, in MHz", "methods_and_checks": ["These are calculated by DFT in VASP, in HSE06, a dielectric-dependent PBE0, r²SCAN and PBEsol, all at HSE06's static structure, with no spin–orbit coupling. Even in the hybrids, a small isotropic part can be off by tens of per cent or more for that reason, as each record's tests on radicals show. Each cell has one k-point. For the same spin density a coupling goes as 1/S. Against measured couplings, HSE06's median error in size was 7% for nuclei other than transition-metal guests' own, which passed our check, and 39% for those, which missed it: d³ and d⁵ ions were too small, and the d⁷ and d⁸ ions of Co, Ni and Cu too large."], "members": [{"member": "F_O, S = 1/2", "note": "a small coupling of Zr is rough", "HSE06": 11.6, "DD-PBE0": 12.1, "r²SCAN": 9.89, "PBEsol": 8.51}, {"member": "H_i, S = 1/2", "note": "a small coupling of Zr is rough; never the lowest charge", "HSE06": 11.4, "DD-PBE0": 11.2, "r²SCAN": 8.24, "PBEsol": 6.39}, {"member": "N_O, S = 1/2", "note": "a small coupling of Zr is rough; perhaps not the lowest state", "HSE06": -15.9, "DD-PBE0": -15.9, "r²SCAN": -16.2, "PBEsol": -17.5}, {"member": "P_Si, S = 1/2", "note": "a small coupling of Zr is rough", "HSE06": 12.2, "DD-PBE0": 11.7, "r²SCAN": 9.88, "PBEsol": 7.93}, {"member": "Y_Zr, S = 3/2", "note": "a small coupling of Zr is rough", "HSE06": 4.08, "DD-PBE0": 4.05, "r²SCAN": 3.23, "PBEsol": 2.69}], "agreement": {"margin": 1.0, "all methods": {"on_each_member's_sign": {"agree": 5, "disagree": 0}, "on_each_pair's_order": {"agree": 7, "disagree": 0, "too_close_to_tell": 3}}, "DD-PBE0 against HSE06": {"on_each_member's_sign": {"agree": 5, "disagree": 0}, "on_each_pair's_order": {"agree": 7, "disagree": 0, "too_close_to_tell": 3}, "mean_difference": -0.046, "mean_absolute_difference_as_percent_of_the_mean_size": 2.2, "mean_absolute_difference_in_changes_between_members_as_percent_of_their_mean_size": 3.5}, "r²SCAN against HSE06": {"on_each_member's_sign": {"agree": 5, "disagree": 0}, "on_each_pair's_order": {"agree": 7, "disagree": 0, "too_close_to_tell": 3}, "mean_difference": -1.67, "mean_absolute_difference_as_percent_of_the_mean_size": 15.1, "mean_absolute_difference_in_changes_between_members_as_percent_of_their_mean_size": 11.3}, "PBEsol against HSE06": {"on_each_member's_sign": {"agree": 5, "disagree": 0}, "on_each_pair's_order": {"agree": 7, "disagree": 0, "too_close_to_tell": 3}, "mean_difference": -3.07, "mean_absolute_difference_as_percent_of_the_mean_size": 27.8, "mean_absolute_difference_in_changes_between_members_as_percent_of_their_mean_size": 15.6}}}]}